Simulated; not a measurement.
{"material": "I-42m Cu₂CdGeTe₄(103) on Pmn2₁ Cu₂MgSiS₄(010)", "family": "junctions of semiconductors and insulators", "design": {"substrate": "Cu2MgSiS4", "film": "Cu2CdGeTe4", "fit": 1}, "method": "One abrupt interface between two stoichiometric slabs in vacuum, at 0 K, with the film strained to the substrate. Indices are on the axes of each space group's standard setting. Each crystal was relaxed beforehand in r²SCAN+rVV10 in VASP. The learned potential PET-MAD ranked its faces and endings, and with D3 chose the arrangement, and but for magnetic metals and some other magnets set the film's thinning and inner displacements and each slab's far face, which DFT holds as they are. r²SCAN+rVV10 in our DFT code (PAW, 480 eV, dipole correction) relaxed up to 6 Å on each side of the interface, and the same atoms of each slab alone, for up to three pairs of endings. The values are those of the pair with the highest work of separation less the cost of its two cuts, which is the potential's less what the bare slabs gain in DFT. Band edges are those of the unstrained bulk crystals in HSE06, plus any spin–orbit shift from r²SCAN in VASP, lined up by the atoms' potentials in each slab's middle, and followed to the interface along any field there.", "check_against_measurements": {"summary": "The valence offsets were compared with published measurements on 103 pairs, whatever face was measured, and the conduction offsets on 40, many of them derived from measured gaps. They were 0.91 and 0.93 eV off (root mean square). Half of the valence offsets were within 0.38 eV, but 19 missed by over 1 eV, and the worst by 3.9 eV. Sorted afterwards, those with a face that is said to be made neutral by a partly filled plane, or with a warning of a field, did no better than predicting no change, and those with a gap of over 6 eV were about 1.2 eV off. The work and the dipole are unchecked. About a fifth of the library was added after this comparison: most of its magnets, ordered alloys and semimetals, every crystal of over 24 atoms, and those with Pr, Nd or a noble gas.", "properties": {"valence offset": {"bar": "missed, with a mean error in a change of 0.92 eV, against a bar of 0.35 and 1.76 for predicting no change", "least_change_taken_as_resolved": "0.95 eV"}, "conduction offset": {"bar": "missed, with a mean error in a change of 0.70 eV, against a bar of 0.35 and 1.42 for predicting no change", "least_change_taken_as_resolved": "0.95 eV"}}}, "known_limit": "Our DFT code often warns that a k-mesh, which is shifted off Γ, lacks the crystal's symmetry. For 107 bulk crystals with that warning, the HSE06 gaps were within 0.1 eV of VASP's. Its effect on the slabs is untested.", "warnings": ["Spin–orbit coupling may close or invert Cu₂CdGeTe₄'s gap, which these edges don't allow for, so they may be out by a few tenths of an eV.", "Nothing tests how far the two crystals would react in time, or whether this interface could be grown. Other faces, endings or oxygen contents can give very different values."], "caution": "Some of these results are doubtful; see the notes after them.", "substrate": {"formula": "Cu2MgSiS4", "space_group": "Pmn2_1", "lattice_lengths_A": [7.507, 6.385, 6.154], "face": "(010)", "cells_in_the_ending": 1, "outer_planes_before_relaxing": "Cu₂S₂, MgSiS at 1.0 Å, S at 1.3 Å", "on_the_relaxed_bare_face": "each element's outermost atom lies at a depth of 0.0 Å for S, 0.7 Å for Cu, 1.0 Å for Si and 1.2 Å for Mg", "hse06_gap_eV": 3.11, "r2scan_rvv10_gap_without_spin_orbit_coupling_eV": 2.24, "spin_orbit_coupling_included": true, "bare_ionisation_energy_eV": 6.01, "bare_electron_affinity_eV": 2.91}, "film": {"formula": "Cu2CdGeTe4", "space_group": "I-42m", "lattice_lengths_A": [6.153, 6.153, 11.938], "face": "(103)", "cells_in_the_ending": 1, "outer_planes_before_relaxing": "Cu, Te at 0.3 Å, Cd at 0.8 Å, Te at 1.3 Å", "on_the_relaxed_bare_face": "each element's outermost atom lies at a depth of 0.0 Å for Te, 0.7 Å for Cu, 1.2 Å for Cd and 2.2 Å for Ge", "note": "The lattice lengths are the unstrained crystal's, and the bare levels the strained film's.", "hse06_gap_eV": 0.53, "r2scan_rvv10_gap_without_spin_orbit_coupling_eV": 0.16, "spin_orbit_coupling_included": true, "bare_ionisation_energy_eV": 4.94, "bare_electron_affinity_eV": 4.42}, "fit": "2 cells of Cu₂CdGeTe₄(103) on 3 of Cu₂MgSiS₄(010), with [010] along [001], in 138.6 Å² and 256 atoms; the film is strained by +2.5% and +0.0% in the plane and −0.8% along its normal", "values": {"valence_offset_eV": 1.21, "conduction_offset_eV": -1.38, "work_of_separation_J_per_m2": 0.28, "shortest_distance_across_A": 2.27, "interface_dipole_eV": 0.14, "alignment": "straddling (type I), with the lower conduction edge in Cu₂CdGeTe₄ and the higher valence edge in Cu₂CdGeTe₄"}, "standard_errors": {"work_of_separation_J_per_m2": 0.02, "valence_offset_eV": 0.19, "conduction_offset_eV": 0.19, "interface_dipole_eV": 0.13, "shortest_distance_across_A": 0.12}, "definitions": {"valence_offset_eV": "The film's valence edge less the substrate's.", "conduction_offset_eV": "The film's conduction edge less the substrate's.", "work_of_separation_J_per_m2": "The energy to part the interface into two relaxed slabs, with the film still strained.", "shortest_distance_across_A": "The shortest distance between an atom of the substrate and one of the film.", "interface_dipole_eV": "How far joining raises the film's levels against the substrate's, from where a common vacuum level puts them.", "standard_errors": "Rough allowances for tied endings, a field in a slab, charge in r²SCAN's bands or a semimetal's gap on the k-mesh. They aren't statistical, and leave out the method's own error."}, "search": ["the learned potential PET-MAD, with D3's dispersion, relaxed 32 placings of 2 pairs of endings, and has a work of separation of 0.30 J/m² for this one", "Cu₂MgSiS₄ ends, before relaxing and in one cell of its face, in Cu₂S₂, MgSiS at 1.0 Å, S at 1.3 Å", "Cu₂CdGeTe₄ ends, before relaxing and in one cell of its face, in Cu, Te at 0.3 Å, Cd at 0.8 Å, Te at 1.3 Å"], "other_endings": ["in the same DFT with Cu₂CdGeTe₄ ending in Te, Ge at 0.6 Å, CuTe at 1.3 Å, Te at 1.8 Å, which ranks 0.04 J/m² behind: valence offset +0.83 eV, conduction offset −1.75 eV, dipole −0.12 eV and work of separation 0.24 J/m², with a bare ionisation energy of 5.07 eV for Cu₂CdGeTe₄ and Ge–Cu nearest across (its joined cell's furthest atom, of Te, moved 1.02 Å; less sure, for next to no gap in the joined cell)", "another pair of endings ties with the first, in this ranking or in the potential's alone, so its values could have come first"], "bonding": "shortest distance across 2.27 Å (Cu–S, the film's atom first); contacts within 1.17 times their covalent radii and 0.7 Å of both atoms' shortest: Cu–S 1.4 per nm² at 2.27–2.28 Å, Te–Cu 1.4 per nm² at 2.67–2.70 Å, Cu–Cu 0.7 per nm² at 2.98 Å", "structure": {"cell_A": [[6.154, 0.0, 0.0], [0.0, 22.52, 0.0], [0.0, 0.0, 56.0]], "symbols": "S S Cu Cu S Si Mg S S Mg Si S Cu Cu S S S S Cu Cu S Si Mg S S Mg Si S Cu Cu S S S S Cu Cu S Si Mg S S Mg Si S Cu Cu S S S S Cu Cu S Si Mg S S Mg Si S Cu Cu S S S S Cu Cu S Si Mg S S Mg Si S Cu Cu S S S S Cu Cu S Si Mg S S Mg Si S Cu Cu S S S S Cu Cu S Si Mg S S Mg Si S Cu Cu S S S S Cu Cu S Si Mg S S Mg Si S Cu Cu S S S S Cu Cu S Si Mg S S Mg Si S Cu Cu S S Te Ge Te Cu Te Cd Te Cu Te Ge Te Cu Te Cd Te Cu Te Ge Te Cu Te Cd Te Cu Te Ge Te Cu Te Cd Te Cu Te Ge Te Cu Te Cd Te Cu Te Ge Te Cu Te Cd Te Cu Te Ge Te Cu Te Cd Te Cu Te Ge Te Cu Te Cd Te Cu Te Ge Te Cu Te Cd Te Cu Te Ge Te Cu Te Cd Te Cu Te Ge Te Cu Te Cd Te Cu Te Ge Te Cu Te Cd Te Cu Te Ge Te Cu Te Cd Te Cu Te Ge Te Cu Te Cd Te Cu", "substrate_atoms": 144, "positions_from_the_learned_potential_A": [[0.74, 1.72, 7.13], [0.74, 5.78, 7.13], [2.82, 1.86, 7.85], [2.82, 5.64, 7.85], [4.04, 22.52, 8.04], [0.05, 22.52, 8.17], [0.13, 3.75, 8.36], [3.8, 3.75, 8.51], [0.68, 0.0, 10.24], [3.14, 0.0, 10.34], [3.12, 3.75, 10.55], [0.99, 3.75, 10.66], [0.01, 1.83, 11.42], [0.01, 5.68, 11.42], [3.89, 2.02, 11.55], [3.89, 5.49, 11.55], [0.8, 1.72, 13.59], [0.8, 5.79, 13.59], [3.07, 1.9, 13.69], [3.07, 5.61, 13.69], [4.06, 0.0, 14.51], [0.05, 0.0, 14.62], [0.06, 3.75, 14.76], [3.76, 3.75, 14.85], [0.69, 0.0, 16.66], [3.14, 0.0, 16.75], [3.12, 3.75, 16.89], [0.99, 3.75, 17.0], [6.15, 1.86, 17.82], [6.15, 5.65, 17.82], [3.88, 2.03, 17.92], [3.88, 5.47, 17.92], [0.81, 1.79, 19.99], [0.77, 5.76, 19.99], [3.1, 1.96, 20.11], [3.04, 5.65, 20.05], [4.09, 0.05, 20.9], [0.07, 0.05, 20.97], [0.05, 3.78, 21.26], [3.74, 3.84, 21.25], [0.79, 0.07, 23.02], [3.24, 22.49, 23.19], [3.14, 3.93, 23.32], [1.0, 3.95, 23.55], [6.12, 2.01, 23.75], [6.05, 5.85, 24.39], [3.96, 2.14, 24.17], [3.81, 5.54, 24.49], [0.74, 9.23, 7.13], [0.74, 13.29, 7.13], [2.82, 9.37, 7.85], [2.82, 13.15, 7.85], [4.04, 7.5, 8.04], [0.05, 7.51, 8.17], [0.13, 11.26, 8.36], [3.8, 11.26, 8.51], [0.68, 7.51, 10.24], [3.14, 7.51, 10.34], [3.12, 11.26, 10.55], [0.99, 11.26, 10.66], [0.01, 9.34, 11.42], [0.01, 13.19, 11.42], [3.89, 9.53, 11.55], [3.89, 12.99, 11.55], [0.8, 9.23, 13.59], [0.8, 13.29, 13.59], [3.07, 9.4, 13.69], [3.07, 13.12, 13.69], [4.06, 7.51, 14.51], [0.05, 7.51, 14.62], [0.06, 11.26, 14.76], [3.76, 11.26, 14.85], [0.69, 7.51, 16.66], [3.14, 7.51, 16.75], [3.12, 11.26, 16.89], [0.99, 11.26, 17.0], [6.15, 9.37, 17.82], [6.15, 13.16, 17.82], [3.88, 9.54, 17.92], [3.88, 12.98, 17.92], [0.8, 9.16, 19.94], [0.81, 13.28, 19.94], [3.06, 9.36, 20.06], [3.07, 13.04, 20.08], [4.04, 7.51, 20.94], [0.02, 7.48, 21.0], [6.14, 11.22, 20.94], [3.71, 11.2, 21.24], [0.68, 7.53, 23.04], [3.15, 7.49, 23.21], [2.99, 11.2, 23.26], [0.85, 11.18, 23.2], [5.81, 9.36, 23.84], [5.93, 12.96, 24.12], [3.67, 9.55, 24.46], [3.64, 12.97, 24.27], [0.74, 16.74, 7.13], [0.74, 20.8, 7.13], [2.82, 16.87, 7.85], [2.82, 20.66, 7.85], [4.04, 15.01, 8.04], [0.05, 15.01, 8.17], [0.13, 18.77, 8.36], [3.8, 18.77, 8.51], [0.68, 15.02, 10.24], [3.14, 15.02, 10.34], [3.12, 18.77, 10.55], [0.99, 18.77, 10.66], [0.01, 16.85, 11.42], [0.01, 20.69, 11.42], [3.89, 17.04, 11.55], [3.89, 20.5, 11.55], [0.8, 16.73, 13.59], [0.8, 20.8, 13.59], [3.07, 16.91, 13.69], [3.07, 20.63, 13.69], [4.06, 15.01, 14.51], [0.05, 15.01, 14.62], [0.06, 18.77, 14.76], [3.76, 18.77, 14.85], [0.69, 15.01, 16.66], [3.14, 15.01, 16.75], [3.12, 18.77, 16.89], [0.99, 18.77, 17.0], [6.15, 16.87, 17.82], [6.15, 20.66, 17.82], [3.88, 17.05, 17.92], [3.88, 20.49, 17.92], [0.81, 16.7, 20.01], [0.84, 20.84, 19.98], [3.08, 16.9, 20.08], [3.11, 20.66, 20.09], [4.05, 14.96, 20.81], [0.02, 14.96, 21.0], [0.12, 18.78, 21.15], [3.81, 18.77, 21.14], [0.64, 14.84, 23.06], [3.08, 15.02, 23.02], [3.27, 18.71, 23.22], [1.12, 18.74, 23.43], [6.11, 16.88, 23.61], [6.14, 20.62, 23.62], [3.98, 16.96, 24.17], [4.04, 20.41, 24.23], [3.45, 19.32, 48.87], [1.26, 10.05, 47.69], [0.22, 12.32, 48.04], [1.34, 14.26, 46.88], [6.15, 16.35, 47.28], [1.68, 18.56, 46.77], [3.32, 9.78, 46.18], [4.95, 11.79, 45.95], [3.45, 13.87, 45.6], [4.83, 16.06, 45.05], [3.39, 18.2, 44.49], [4.84, 20.32, 44.24], [0.17, 11.06, 43.89], [1.75, 13.36, 43.4], [0.17, 15.68, 42.9], [1.75, 17.69, 42.58], [0.33, 19.83, 42.33], [4.85, 10.71, 41.74], [3.42, 12.87, 41.16], [4.82, 15.02, 40.92], [3.23, 17.02, 40.59], [4.83, 19.33, 40.08], [0.17, 10.39, 39.58], [1.75, 12.39, 39.26], [0.33, 14.54, 39.02], [1.77, 16.68, 38.42], [0.34, 18.84, 37.84], [4.82, 9.73, 37.6], [3.23, 11.73, 37.27], [4.83, 14.04, 36.77], [3.24, 16.35, 36.27], [4.82, 18.36, 35.95], [3.4, 20.51, 35.7], [1.77, 11.39, 35.11], [0.34, 13.54, 34.53], [1.75, 15.7, 34.29], [0.16, 17.7, 33.96], [1.75, 20.01, 33.45], [3.24, 11.06, 32.95], [4.82, 13.07, 32.63], [3.4, 15.21, 32.39], [4.85, 17.36, 31.79], [3.41, 19.5, 31.29], [1.85, 10.28, 30.91], [0.25, 12.34, 30.73], [1.78, 14.66, 30.12], [0.24, 17.05, 29.7], [1.88, 19.04, 29.31], [3.58, 9.86, 29.01], [4.96, 12.11, 28.58], [3.6, 14.29, 27.97], [4.4, 16.74, 28.23], [2.59, 17.99, 27.12], [4.07, 20.23, 27.71], [0.28, 11.72, 26.44], [2.38, 13.04, 26.15], [0.38, 8.06, 48.87], [4.34, 21.31, 47.69], [3.29, 1.06, 48.04], [4.42, 3.0, 46.88], [3.07, 5.09, 47.28], [4.75, 7.3, 46.77], [0.24, 21.04, 46.18], [1.88, 0.53, 45.95], [0.37, 2.61, 45.6], [1.76, 4.8, 45.05], [0.31, 6.94, 44.49], [1.76, 9.06, 44.24], [3.25, 22.32, 43.89], [4.83, 2.1, 43.4], [3.24, 4.42, 42.9], [4.82, 6.43, 42.58], [3.4, 8.57, 42.33], [1.77, 21.97, 41.74], [0.34, 1.61, 41.16], [1.75, 3.76, 40.92], [0.16, 5.76, 40.59], [1.75, 8.07, 40.08], [3.24, 21.65, 39.58], [4.82, 1.13, 39.26], [3.4, 3.28, 39.02], [4.85, 5.42, 38.42], [3.42, 7.58, 37.84], [1.75, 20.99, 37.6], [0.16, 0.47, 37.27], [1.75, 2.78, 36.77], [0.17, 5.09, 36.27], [1.75, 7.1, 35.95], [0.33, 9.25, 35.7], [4.85, 0.13, 35.11], [3.42, 2.28, 34.53], [4.82, 4.44, 34.29], [3.23, 6.44, 33.96], [4.83, 8.75, 33.45], [0.17, 22.32, 32.95], [1.75, 1.81, 32.63], [0.33, 3.95, 32.39], [1.77, 6.1, 31.79], [0.32, 8.2, 31.14], [4.76, 21.67, 31.03], [3.17, 1.14, 30.64], [4.79, 3.45, 30.12], [3.26, 5.77, 29.59], [5.05, 7.65, 29.01], [0.24, 21.05, 29.17], [1.54, 0.76, 28.6], [0.23, 2.94, 27.79], [1.36, 5.25, 28.01], [0.17, 7.07, 26.78], [1.8, 9.31, 26.89], [2.93, 0.02, 26.6], [4.63, 1.9, 26.33]], "relaxed_positions_A": [[0.74, 1.72, 7.13], [0.74, 5.78, 7.13], [2.82, 1.86, 7.85], [2.82, 5.64, 7.85], [4.04, 22.52, 8.04], [0.05, 22.52, 8.17], [0.13, 3.75, 8.36], [3.8, 3.75, 8.51], [0.68, 0.0, 10.24], [3.14, 0.0, 10.34], [3.12, 3.75, 10.55], [0.99, 3.75, 10.66], [0.01, 1.83, 11.42], [0.01, 5.68, 11.42], [3.89, 2.02, 11.55], [3.89, 5.49, 11.55], [0.8, 1.72, 13.59], [0.8, 5.79, 13.59], [3.07, 1.9, 13.69], [3.07, 5.61, 13.69], [4.06, 0.0, 14.51], [0.05, 0.0, 14.62], [0.06, 3.75, 14.76], [3.76, 3.75, 14.85], [0.69, 0.0, 16.66], [3.14, 0.0, 16.75], [3.12, 3.75, 16.89], [0.99, 3.75, 17.0], [6.15, 1.86, 17.82], [6.15, 5.65, 17.82], [3.88, 2.03, 17.92], [3.88, 5.47, 17.92], [0.81, 1.79, 19.99], [0.77, 5.76, 19.99], [3.09, 1.95, 20.1], [3.04, 5.66, 20.05], [4.09, 0.05, 20.92], [0.08, 0.05, 20.98], [0.04, 3.79, 21.27], [3.73, 3.85, 21.25], [0.79, 0.07, 23.03], [3.25, 22.49, 23.23], [3.15, 3.93, 23.32], [1.0, 3.95, 23.55], [6.14, 2.02, 23.78], [6.05, 5.83, 24.41], [3.96, 2.14, 24.19], [3.82, 5.54, 24.49], [0.74, 9.23, 7.13], [0.74, 13.29, 7.13], [2.82, 9.37, 7.85], [2.82, 13.15, 7.85], [4.04, 7.5, 8.04], [0.05, 7.51, 8.17], [0.13, 11.26, 8.36], [3.8, 11.26, 8.51], [0.68, 7.51, 10.24], [3.14, 7.51, 10.34], [3.12, 11.26, 10.55], [0.99, 11.26, 10.66], [0.01, 9.34, 11.42], [0.01, 13.19, 11.42], [3.89, 9.53, 11.55], [3.89, 12.99, 11.55], [0.8, 9.23, 13.59], [0.8, 13.29, 13.59], [3.07, 9.4, 13.69], [3.07, 13.12, 13.69], [4.06, 7.51, 14.51], [0.05, 7.51, 14.62], [0.06, 11.26, 14.76], [3.76, 11.26, 14.85], [0.69, 7.51, 16.66], [3.14, 7.51, 16.75], [3.12, 11.26, 16.89], [0.99, 11.26, 17.0], [6.15, 9.37, 17.82], [6.15, 13.16, 17.82], [3.88, 9.54, 17.92], [3.88, 12.98, 17.92], [0.8, 9.17, 19.93], [0.8, 13.28, 19.94], [3.05, 9.37, 20.05], [3.06, 13.05, 20.07], [4.03, 7.51, 20.93], [0.02, 7.48, 21.0], [6.13, 11.22, 20.96], [3.7, 11.21, 21.25], [0.66, 7.52, 23.03], [3.13, 7.48, 23.21], [2.99, 11.2, 23.27], [0.85, 11.18, 23.2], [5.82, 9.36, 23.87], [5.94, 12.98, 24.16], [3.67, 9.54, 24.45], [3.64, 12.96, 24.3], [0.74, 16.74, 7.13], [0.74, 20.8, 7.13], [2.82, 16.87, 7.85], [2.82, 20.66, 7.85], [4.04, 15.01, 8.04], [0.05, 15.01, 8.17], [0.13, 18.77, 8.36], [3.8, 18.77, 8.51], [0.68, 15.02, 10.24], [3.14, 15.02, 10.34], [3.12, 18.77, 10.55], [0.99, 18.77, 10.66], [0.01, 16.85, 11.42], [0.01, 20.69, 11.42], [3.89, 17.04, 11.55], [3.89, 20.5, 11.55], [0.8, 16.73, 13.59], [0.8, 20.8, 13.59], [3.07, 16.91, 13.69], [3.07, 20.63, 13.69], [4.06, 15.01, 14.51], [0.05, 15.01, 14.62], [0.06, 18.77, 14.76], [3.76, 18.77, 14.85], [0.69, 15.01, 16.66], [3.14, 15.01, 16.75], [3.12, 18.77, 16.89], [0.99, 18.77, 17.0], [6.15, 16.87, 17.82], [6.15, 20.66, 17.82], [3.88, 17.05, 17.92], [3.88, 20.49, 17.92], [0.8, 16.69, 20.0], [0.83, 20.84, 19.97], [3.07, 16.88, 20.07], [3.1, 20.68, 20.09], [4.05, 14.96, 20.83], [0.02, 14.96, 21.0], [0.12, 18.78, 21.15], [3.8, 18.76, 21.14], [0.65, 14.83, 23.07], [3.1, 15.0, 23.05], [3.29, 18.7, 23.21], [1.13, 18.74, 23.41], [6.13, 16.88, 23.63], [6.16, 20.62, 23.66], [4.0, 16.95, 24.16], [4.05, 20.4, 24.23], [3.44, 19.31, 48.88], [1.24, 10.04, 47.7], [0.2, 12.31, 48.06], [1.33, 14.24, 46.9], [6.13, 16.34, 47.29], [1.66, 18.55, 46.78], [3.3, 9.77, 46.19], [4.94, 11.78, 45.96], [3.43, 13.86, 45.61], [4.82, 16.05, 45.06], [3.37, 18.19, 44.5], [4.82, 20.31, 44.26], [0.16, 11.04, 43.9], [1.74, 13.35, 43.41], [0.15, 15.67, 42.91], [1.73, 17.67, 42.59], [0.31, 19.82, 42.34], [4.83, 10.7, 41.75], [3.4, 12.86, 41.17], [4.81, 15.01, 40.93], [3.22, 17.01, 40.6], [4.81, 19.32, 40.09], [0.15, 10.37, 39.6], [1.73, 12.38, 39.27], [0.31, 14.53, 39.03], [1.75, 16.67, 38.44], [0.32, 18.82, 37.85], [4.81, 9.72, 37.62], [3.22, 11.72, 37.28], [4.81, 14.02, 36.78], [3.23, 16.34, 36.28], [4.81, 18.35, 35.96], [3.39, 20.49, 35.72], [1.75, 11.37, 35.12], [0.32, 13.53, 34.54], [1.73, 15.68, 34.3], [0.14, 17.69, 33.97], [1.74, 19.99, 33.47], [3.23, 11.05, 32.97], [4.81, 13.05, 32.65], [3.39, 15.2, 32.4], [4.83, 17.34, 31.81], [3.4, 19.51, 31.29], [1.83, 10.29, 30.92], [0.24, 12.35, 30.73], [1.77, 14.68, 30.12], [0.23, 17.08, 29.72], [1.86, 19.04, 29.33], [3.57, 9.84, 29.03], [4.94, 12.11, 28.58], [3.6, 14.32, 27.97], [4.43, 16.75, 28.21], [2.6, 18.0, 27.14], [4.07, 20.23, 27.75], [0.29, 11.72, 26.46], [2.38, 13.04, 26.18], [0.36, 8.05, 48.88], [4.32, 21.3, 47.7], [3.28, 1.05, 48.06], [4.4, 2.98, 46.9], [3.06, 5.08, 47.29], [4.74, 7.29, 46.78], [0.22, 21.03, 46.19], [1.86, 0.52, 45.96], [0.36, 2.6, 45.61], [1.74, 4.79, 45.06], [0.29, 6.93, 44.5], [1.75, 9.05, 44.26], [3.23, 22.31, 43.9], [4.81, 2.09, 43.41], [3.23, 4.41, 42.91], [4.81, 6.41, 42.59], [3.39, 8.56, 42.34], [1.75, 21.96, 41.75], [0.32, 1.6, 41.17], [1.73, 3.75, 40.93], [0.14, 5.75, 40.6], [1.74, 8.06, 40.09], [3.23, 21.63, 39.6], [4.81, 1.12, 39.27], [3.39, 3.27, 39.03], [4.83, 5.41, 38.44], [3.4, 7.56, 37.85], [1.73, 20.98, 37.62], [0.14, 0.46, 37.28], [1.74, 2.76, 36.78], [0.15, 5.08, 36.28], [1.73, 7.09, 35.96], [0.31, 9.23, 35.72], [4.83, 0.11, 35.12], [3.4, 2.27, 34.54], [4.81, 4.42, 34.3], [3.22, 6.42, 33.97], [4.81, 8.73, 33.47], [0.15, 22.31, 32.97], [1.73, 1.79, 32.65], [0.31, 3.94, 32.4], [1.75, 6.08, 31.81], [0.31, 8.2, 31.15], [4.76, 21.68, 31.04], [3.17, 1.14, 30.66], [4.79, 3.44, 30.13], [3.25, 5.76, 29.6], [5.02, 7.65, 29.03], [0.23, 21.05, 29.18], [1.52, 0.78, 28.62], [0.23, 2.97, 27.77], [1.37, 5.25, 28.01], [0.16, 7.07, 26.8], [1.82, 9.29, 26.9], [2.95, 0.03, 26.63], [4.63, 1.91, 26.35]], "largest_force_eV_per_A": 0.027}, "notes_on_the_results": {"warnings": ["The joined cell has rearranged, moving an atom of Cd in Cu₂CdGeTe₄ by 1.3 Å, and another search could end elsewhere.", "Alone, the slab of Cu₂CdGeTe₄ has rearranged, moving an atom of Cu by 1.3 Å. Its bare levels are that slab's, and the work is measured against it."]}, "run_times": ["structure search with the learned potential PET-MAD and D3 (256 atoms): 598 s on 16 vCPUs (AMD EPYC).", "r²SCAN+rVV10 potentials and edges of a bulk crystal in our DFT code, 2 runs (8 to 16 atoms): 7 to 19 s each on 16 vCPUs (AMD EPYC, Intel Xeon).", "HSE06 band edges of a bulk crystal in our DFT code, 2 runs (8 to 16 atoms): 22 to 37 s each on 16 vCPUs (AMD EPYC, Intel Xeon).", "r²SCAN+rVV10 relaxation of a slab in our DFT code, 2 runs (256 atoms): 612 to 788 s each on 60 vCPUs (AMD EPYC, Intel Xeon).", "r²SCAN+rVV10 single point of a slab in our DFT code, 2 runs (256 atoms): 316 to 597 s each on 60 vCPUs (AMD EPYC, Intel Xeon).", "r²SCAN+rVV10 relaxation of a slab in our DFT code, 3 runs (112 to 144 atoms): 579 to 780 s each on 16 vCPUs (Intel Xeon).", "r²SCAN+rVV10 single point of a slab in our DFT code, 3 runs (112 to 144 atoms): 287 to 434 s each on 16 vCPUs (Intel Xeon)."]}